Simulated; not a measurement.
{"formula": "K2U2O7", "space_group": "Imma", "property": "orbital make-up of the electronic states", "method": {"name": "r²SCAN, with Löwdin's projections of the states", "program": "our DFT code", "known_error": "In our tests on 61 crystals, our DFT code and VASP agreed within 0.05 eV on a centre and 1 point on a share nine times in ten, but another choice of orbitals often changes a share by 10 to 60% of itself, and typically moves a centre by 0.1 eV, or by 0.3 for an early metal's d and 0.7 for a metal's p."}, "notes": ["Our DFT code projects the states on free atoms' orbitals, made orthogonal by Löwdin's method, and our own script averages over energy, so counts and shares are approximate.", "A shell's centre is the mean energy of the middle 80% of its filled states, over all its element's atoms, and its marks are the means around their 10% and 90% points. Its count includes its share of the bonds, so a formally empty shell has one too.", "What a shell has below the lowest energy that is counted, as in the 2s bands of N, O and F, is left out, so its count can be short.", "Energies are from the valence-band top, and states are counted down to −12 eV, or −17 for K 3p. A shell may have gaps between its marks, so its centre is a mean and needn't be a level. Weight in a distant band can pull a mark far out, and the centre too.", "In reality the 5f states of U are much changed by spin–orbit coupling and by correlation, which are left out, so their figures are only a rough guide.", "The shares of the highest filled and the lowest empty state are means over any states that are degenerate with them. Those within 0.3 eV can differ, since a flatter band nearby can outweigh that state.", "The rest of the states lies in shells that aren't named, such as most elements' outer s, or in no orbital, as between the atoms. Most metals' empty p shells aren't projected on, so their neighbours' counts and shares take in part of that weight.", "The d shell of U is wide enough to take in part of the neighbours' states, so its weight in the filled states can be too high.", "The remaining notes are on the crystal's structure and ground state.", "Where empty 5f levels set the gap, that in r²SCAN can be far narrower than a hybrid functional's, and we haven't tested it against measurement.", "With spin–orbit coupling a gap in r²SCAN is usually too narrow, so it needn't be nearer the real one than the gap without."], "structure": {"cell": {"a": 8.126, "b": 11.169, "c": 8.22}, "sites": [["K", "4a", 0, 0, 0], ["K", "4c", 0.25, 0.25, 0.25], ["U", "4b", 0, 0, 0.5], ["U", "4d", 0.25, 0.25, 0.75], ["O", "4e", 0, 0.25, 0.8292], ["O", "8h", 0, 0.0808, 0.3012], ["O", "16j", 0.2013, 0.1214, 0.5783]], "relaxed_in": "r²SCAN", "starting_structure": "a guess, made by putting other elements into another crystal's structure, and relaxing or resizing it with learned potentials"}, "values": {"filled_shells": {"K 3p": {"electrons_per_atom": 6.0, "centre_eV": -11.63, "lower_mark_eV": -12.0, "upper_mark_eV": -11.3}, "U 6d": {"electrons_per_atom": 1.7, "centre_eV": -3.18, "lower_mark_eV": -4.0, "upper_mark_eV": -2.0}, "U 5f": {"electrons_per_atom": 2.5, "centre_eV": -1.86, "lower_mark_eV": -2.9, "upper_mark_eV": -0.6}, "O 2p": {"electrons_per_atom": 4.6, "centre_eV": -2.13, "lower_mark_eV": -3.6, "upper_mark_eV": -0.6}}, "shares_within_0.3_eV_of_the_valence_band_top_percent": {"O 2p": 77, "U 5f": 14, "the rest": 9}, "shares_within_0.3_eV_of_the_conduction_band_bottom_percent": {"U 5f": 99}, "shares_of_the_highest_filled_state_percent": {"O 2p": 70, "U 5f": 19, "the rest": 11}, "shares_of_the_lowest_empty_state_percent": {"U 5f": 100}}, "ground_state": {"method": "r²SCAN", "program": "our DFT code", "energy_above_hull_meV_per_atom": 0, "magnetic_order": "none"}, "notes_on_the_results": {"notes": ["The highest energy at which K 3p holds most of the states is −11.11 eV, and the next band begins 6.75 eV above that."]}, "run_times": {"this_property": ["Our DFT code, r²SCAN single point with density of states (22 atoms, 5×5×5 k-mesh, 10×10×10 k-mesh for the density of states): 1.7 min on 16 vCPUs (Intel Xeon)."]}}